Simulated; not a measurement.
{"series": "Slip in C40 NbSi2", "what_changes": "the fault or slip", "about": "These values are gathered from the members' own records, and the series may have further members that aren't given here. A pair of members is compared in the methods that have both. The methods disagree on it if two put it in opposite orders, each by more than any stated margin, and it's otherwise too close to tell if one is within that margin. Signs are counted likewise. A percentage is null where the mean size is within the margin. Agreement between methods doesn't show that they're right.", "quantities": [{"quantity": "the highest energy on the straight path, in mJ/m²", "methods_and_checks": ["r²SCAN relaxed a member in the DFT code, with plane waves and PAW, and any other functional is a single point on that structure, scaled to its own volume but for HSE06 and TASK. The energy of slip hasn't been checked against measurements."], "members": [{"member": "slip by 1/3[1 1 -2 0] on (0 0 0 1)", "r2SCAN": 2168.0, "PBEsol": 2101.0, "RPBE": 1949.0, "LDA": 2131.0}, {"member": "slip by 1/3[2 -1 -1 0] on (0 1 -1 0)", "r2SCAN": 2774.0, "PBEsol": 2914.0, "RPBE": 2575.0, "LDA": 2932.0}, {"member": "slip by [0 0 0 1] on (0 1 -1 0)", "r2SCAN": 3050.0, "PBEsol": 3243.0, "RPBE": 2839.0, "LDA": 3263.0}], "agreement": {"margin": 5.0, "all methods": {"on_each_member's_sign": {"agree": 3, "disagree": 0}, "on_each_pair's_order": {"agree": 3, "disagree": 0}}, "PBEsol against r2SCAN": {"on_each_member's_sign": {"agree": 3, "disagree": 0}, "on_each_pair's_order": {"agree": 3, "disagree": 0}, "mean_difference": 88.7, "mean_absolute_difference_as_percent_of_the_mean_size": 5.0, "mean_absolute_difference_in_changes_between_members_as_percent_of_their_mean_size": 29.5}, "RPBE against r2SCAN": {"on_each_member's_sign": {"agree": 3, "disagree": 0}, "on_each_pair's_order": {"agree": 3, "disagree": 0}, "mean_difference": -210.0, "mean_absolute_difference_as_percent_of_the_mean_size": 7.9, "mean_absolute_difference_in_changes_between_members_as_percent_of_their_mean_size": 2.3}, "LDA against r2SCAN": {"on_each_member's_sign": {"agree": 3, "disagree": 0}, "on_each_pair's_order": {"agree": 3, "disagree": 0}, "mean_difference": 111.0, "mean_absolute_difference_as_percent_of_the_mean_size": 5.1, "mean_absolute_difference_in_changes_between_members_as_percent_of_their_mean_size": 28.3}}}]}